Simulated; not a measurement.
{"formula": "Ru2InP", "space_group": "Pmmn", "property": "plasma frequency and Fermi velocity", "method": {"name": "r²SCAN", "program": "The DFT code and BoltzTraP2 26.3.1", "known_error": "In our tests on 28 metals, its plasma frequencies missed the measured ones by 13% in the median and were mostly too high, most of all in the magnets Fe and FeSn, at 1.7 and 2.6 times the measured."}, "notes": ["BoltzTraP2 interpolated the bands from 272 irreducible k-points. The sums over the Fermi surface are at 300 K, without spin–orbit coupling. The plasma frequency is Drude's, unscreened. All electrons are taken to have one mean free path λ, which isn't calculated. Correlations that make electrons heavier are left out."], "structure": {"origin_choice": 2, "cell": {"a": 3.168, "b": 5.908, "c": 6.806}, "sites": [["Ru", "4e", 0.25, 0.5016, 0.1846], ["In", "2a", 0.25, 0.25, 0.5416], ["P", "2b", 0.25, 0.75, 0.9195]], "relaxed_in": "r²SCAN", "starting_structure": "a guess, made by putting other elements into another crystal's structure, and relaxing or resizing it with learned potentials"}, "values": {"plasma_frequency_eV": 3.68, "rms_fermi_velocity_1e5_m_per_s": 4.25, "resistivity_times_mean_free_path_1e-16_ohm_m2": 17.0, "lowest_plasma_frequency_eV": 2.85, "highest_plasma_frequency_eV": 4.38, "resistivity_times_mean_free_path_along_best_axis_1e-16_ohm_m2": 12.2, "resistivity_times_mean_free_path_along_worst_axis_1e-16_ohm_m2": 27.7}, "ground_state": {"method": "r²SCAN", "program": "dft", "energy_above_hull_meV_per_atom": 0, "magnetic_order": "none"}, "notes_on_the_results": {"notes": ["The plasma frequency is 4.38 eV along a, 3.65 along c and 2.85 along b, with a root mean square of 3.68. On their own k-mesh, these sums have 0.46 states per eV and atom at the Fermi level.", "The resistivity times λ is 12.2 × 10⁻¹⁶ Ω m² along a, 17.0 along c and 27.7 along b, with a harmonic mean of 17.0."]}, "run_times": {"this_property": ["r²SCAN single point with band energies (8 atoms, 360 k-points, bands at 108 k-points): 16 s on 4 vCPUs (AMD EPYC).", "r²SCAN single point with band energies, 2 runs (8 atoms, 360 k-points): 8 s (bands at 272 k-points) and 11 s (bands at 320 k-points) on 16 vCPUs (AMD EPYC).", "BoltzTraP2, band interpolation and Boltzmann transport, 2 runs (8 atoms, 6 bands): 5 s (108 irreducible k-points) and 5 s (272 irreducible k-points) on 4 vCPUs (AMD EPYC).", "Together these used 6.8 vCPU-minutes."]}}